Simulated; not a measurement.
{"film": "amorphous In–Ga–Zn oxide (In:Ga:Zn = 3:1:1)", "defect": "an oxygen vacancy", "series": "Oxygen vacancies in amorphous In–Ga–Zn oxide (In:Ga:Zn = 3:1:1), from site to site", "method": "Plane-wave PAW DFT in our DFT code, at the one k-point (¼, ¼, ¼) and at the film's own fixed lattice. r²SCAN found the structures, with the middle of a smooth cutoff at 330 eV in the searches and then at 540 eV. HSE06, DD-PBE0 and HISS are single points at those structures, at 510 eV. DD-PBE0 has 1/ε∞ = 0.26 of exact exchange, by the film's calculated ε∞, and HISS is a double range-separated hybrid. An even number of electrons was relaxed without spin, and then tested for a lower magnetic state in r²SCAN, but in the hybrids only at saddles with a narrow gap. \"HSE06, relaxed\" is no single point, but has each structure converged again in HSE06. At each charge DFT relaxed starting structures about the site, and for a full shell that stayed there a learned potential proposed more. The lowest form at the site was taken, which needn't be the lowest in the cell. Where hops were searched, it then settled, step by step, into any lower minimum that it reaches with its electrons kept, either over less than 0.2 eV or, if that minimum is no hop away, by a way no higher than its lowest hop. Values are for the settled form unless they say otherwise. A vacancy lies at that O site of the perfect film which is left over when all O are matched to those by the least movement, so it can move while trapped electrons stay on some of the same metals. An ionised one often settles at another site, and its main level then includes that move. Annealing, which wasn't done, would let an ionised one find lower sites and the glass close up further about it, and so raise its levels. A hop moves an O or H by over 1.5 Å to another site, or changes what an H is bonded to. It keeps any trapped electrons at every minimum and saddle on its way, and in r²SCAN has a barrier back of at least 0.15 eV. Its barrier is r²SCAN's highest saddle over the start, with no zero-point energy or correction for images. Where it has several, those within 0.1 eV of that one were tested too, and some lower ones, as where its prefactor is large. Its rate adds the waiting time over any of them that lengthens the wait by a quarter or more in some method. An untested one may still be the slowest. A rate is along that one way, and counts no time in any minimum but the start. A hop's end may fall further. A single hop may be undone, so these aren't the activation energies of diffusion. Climbing-image nudged elastic bands (NEBs) ran towards the likeliest neighbouring minima. A saddle was sought at each hump, and any that converged was relaxed down both sides, until saddles, or NEBs with no hump, joined the two ends, or a few rounds had run. The lowest hops found are given, with each sort of end in turn. Rates are from harmonic transition-state theory with quantum modes and no thermal expansion, times Skodje and Truhlar's tunnelling factor for a parabolic barrier. A prefactor is one saddle's rate divided by exp(−barrier/kT), so it includes the zero-point energy, which the barrier leaves out. Every method's rate has r²SCAN's prefactor, in which any other mode within 15 cm⁻¹ of zero counts as 15. The modes are the whole cell's, at the lower cutoff. Structures and charges are r²SCAN's. In, Ga and Zn count as bonded to O within 2.65, 2.35 and 2.5 Å, and to H within 2.45, 2.2 and 2.25. A bond to O is broken or made if it passes that by 0.15 Å on both sides. Coordinates are in Å from the O, the vacant site, the H or the middle of two H.", "film's_making": "The film is modelled by 8 cubic, periodic and stoichiometric cells of 168 atoms, with no surface and no hydrogen of their own. A learned potential cooled each from a melt, at 10 K/ps from 1,900 to 700 K, at no pressure. r²SCAN relaxed the cells to zero pressure, though a cube keeps a shear stress of about 1 GPa, and aged them: it put a vacancy (neutral, and +2) or a proton at each O, or a hydride beside each metal atom, relaxed, undid that and relaxed again, and kept any form that was over 0.04 eV lower with no O–O or metal–metal bond. A wider search can still find lower ones. A sputtered or ALD film isn't made so, and its structure may differ.", "known_errors": "At 34 sites r²SCAN's search was repeated with twice the effort and another seed. Of their 50 lowest barriers, 37 stayed within 0.05 eV. The rest moved by a median of 24%, and three several-fold, mostly as the defect began in another form. At the full cutoff and with opposite finite differences, 12 hops' r²SCAN prefactors moved by 0.08 of a decade (root mean square; 20%), but the harmonic approximation itself wasn't tested. Converged again in cells eight times as large, in r²SCAN at the lower cutoff, 61 barriers moved by 0.10 eV (root mean square; 12% of their mean), and most where the defect rearranges the film widely. Nine more had saddles whose filled level lay over r²SCAN's conduction edge or within 0.3 eV of it, and at least four of those ionised. Even with their electrons kept at the defect, the nine fell by 25% on average (17% in HSE06 at those structures), and two by over 75%. At the same structures, 31 r²SCAN barriers differed in VASP by 0.05 eV (root mean square; 6%). Against the RPA at the same structures, 36 barriers of defects with H were on average 12% lower in r²SCAN, and 7 to 8% in HSE06 and DD-PBE0, while HISS's scattered by 12%. For 24 of bare vacancies, the root mean square difference was 5% in HSE06 and DD-PBE0, 10% in r²SCAN and 14% in HISS. ", "lab_check": "We found no measured barrier or rate that is known to be this defect's, so these values are unchecked. Models of films' anneals and transistors' drift that were built on like calculations have missed their tests against measurements.", "cell": {"atoms": "In42 Ga14 Zn14 O98", "side_Å": 12.91, "film's_density_g/cm³": 6.27}, "site": "cell 7, site 124 (In2Zn2), an O that was chosen at random, apart from its cell's others", "charges": [{"charge": "+2", "start": {"vacant_O_site_in_the_perfect_film": {"its_metals_(and_how_many_O_each_has)": "Zn at 1.99 Å (4 O), Zn at 2.05 Å (4 O), In at 2.10 Å (5 O), In at 2.14 Å (6 O)", "Bader_charge_e": -1.27, "electron's_potential_energy_over_the_mean_at_O_eV": 0.13}}, "search": "12 relaxations at neighbouring places, 37 NEBs and 33 saddles", "hops": [{"hop": "the vacancy moves", "saddles_on_the_way": 3, "at_the_highest": "a rearrangement on the way", "film's_change": {"furthest_move": "O by 1.56 Å", "move_over_0.5_Å": "4 O, 3 Zn and 4 In", "bonds_broken": "5 In–O and 7 Zn–O", "bonds_made": "7 In–O and 4 Zn–O"}, "saddle": {"its_unstable_mode_moves_most": "O", "moving_O's_metals": "In at 2.04 Å (5 O), Zn at 2.05 Å (4 O), In at 2.09 Å (5 O)", "atoms_within_3.5_Å_of_the_moving_O_xyz": "O 0.00 0.00 0.00; In 0.60 1.19 -1.54; Zn 0.47 -1.98 -0.23; In -1.14 -0.27 1.74; Zn -2.26 -0.24 -1.25; O -0.10 -2.14 1.63; Zn 2.51 -0.32 1.15; O -0.59 0.13 -2.95; O -2.75 -1.20 0.44; O 2.52 -1.72 -0.21; O -2.14 2.13 0.70; O -0.24 1.41 2.78; O -0.24 -2.64 -1.86; O 2.12 0.04 -2.54", "imaginary_wavenumber_cm⁻¹": 150}, "end": {"metals_about_the_emptied_site": "In3Zn"}, "end_over_the_start_eV": {"r²SCAN": 0.49, "HSE06": 0.34, "DD-PBE0": 0.32, "HISS": 0.16, "HSE06, relaxed": 0.34}, "barrier_eV": {"r²SCAN": 0.64, "HSE06": 0.53, "DD-PBE0": 0.52, "HISS": 0.43, "HSE06, relaxed": 0.54}, "barrier's_range_across_methods": {"eV": 0.21, "percent_of_their_mean": 40}, "zero-point_change_eV": 0.05, "other_saddles_that_slow_it": [{"over_r²SCAN's_highest_eV": {"r²SCAN": -0.26, "HSE06": -0.17, "DD-PBE0": -0.17, "HISS": -0.12}, "imaginary_wavenumber_cm⁻¹": 31, "zero-point_change_eV": 0.05, "prefactor_THz": {"100 °C": 0.24, "250 °C": 0.3, "400 °C": 0.33}}], "rates": {"100 °C": {"prefactor_THz": 0.51, "log10_of_the_rate_per_second": {"r²SCAN": 3.1, "HSE06": 4.5, "DD-PBE0": 4.7, "HISS": 5.9, "HSE06, relaxed": 4.5}, "range_in_decades": 2.8}, "250 °C": {"prefactor_THz": 0.67, "log10_of_the_rate_per_second": {"r²SCAN": 5.6, "HSE06": 6.7, "DD-PBE0": 6.8, "HISS": 7.6, "HSE06, relaxed": 6.6}, "range_in_decades": 2.0}, "400 °C": {"prefactor_THz": 0.75, "log10_of_the_rate_per_second": {"r²SCAN": 7.1, "HSE06": 7.8, "DD-PBE0": 7.9, "HISS": 8.5, "HSE06, relaxed": 7.8}, "range_in_decades": 1.5}}, "notes": ["Its rates count the other saddle given too, while the barrier and the prefactor beside them are those of r²SCAN's highest alone. A height over it is from single points at both saddles, as the search left them, with spin tested only at a narrow gap. Relaxed HSE06 takes HSE06's."]}, {"hop": "the vacancy moves", "saddles_on_the_way": 2, "at_the_highest": "a rearrangement on the way", "film's_change": {"furthest_move": "O by 2.66 Å", "move_over_0.5_Å": "12 O, 2 Zn and 3 In", "bonds_broken": "11 In–O, 1 Ga–O and 5 Zn–O", "bonds_made": "10 In–O and 4 Zn–O"}, "saddle": {"its_unstable_mode_moves_most": "O", "moving_O's_metals": "Zn at 1.95 Å (4 O), Ga at 2.02 Å (5 O), Zn at 2.17 Å (4 O)", "atoms_within_3.5_Å_of_the_moving_O_xyz": "O 0.00 0.00 0.00; Zn 0.87 -0.58 1.64; Ga 1.06 0.92 -1.45; Zn -1.78 1.19 0.35; Ga 1.45 -2.12 -0.58; O -0.10 2.40 -1.17; O 2.31 -0.67 -1.36; O -2.73 -0.30 -0.50; In -1.57 -1.48 -1.78; O 2.47 1.77 -0.44; O -0.07 -2.81 -1.33; O 1.72 -2.40 1.23; O -2.45 0.37 2.15; O 2.80 0.07 1.82; O -0.53 -0.49 -3.29; O 0.16 -0.53 3.45; Ga 3.49 0.17 0.03", "imaginary_wavenumber_cm⁻¹": 81}, "end": {"metals_about_the_emptied_site": "In4"}, "end_over_the_start_eV": {"r²SCAN": -0.71, "HSE06": -0.9, "DD-PBE0": -0.93, "HISS": -1.24, "HSE06, relaxed": -0.91}, "barrier_eV": {"r²SCAN": 0.77, "HSE06": 0.56, "DD-PBE0": 0.54, "HISS": 0.33, "HSE06, relaxed": 0.55}, "barrier's_range_across_methods": {"eV": 0.44, "percent_of_their_mean": 80}, "zero-point_change_eV": 0.11, "rates": {"100 °C": {"prefactor_THz": 0.01, "log10_of_the_rate_per_second": {"r²SCAN": -0.4, "HSE06": 2.5, "DD-PBE0": 2.7, "HISS": 5.5, "HSE06, relaxed": 2.6}, "range_in_decades": 6.0}, "250 °C": {"prefactor_THz": 0.016, "log10_of_the_rate_per_second": {"r²SCAN": 2.8, "HSE06": 4.8, "DD-PBE0": 5.0, "HISS": 7.0, "HSE06, relaxed": 4.9}, "range_in_decades": 4.2}, "400 °C": {"prefactor_THz": 0.02, "log10_of_the_rate_per_second": {"r²SCAN": 4.5, "HSE06": 6.1, "DD-PBE0": 6.3, "HISS": 7.8, "HSE06, relaxed": 6.2}, "range_in_decades": 3.3}}}, {"hop": "the vacancy moves", "saddles_on_the_way": 3, "film's_change": {"furthest_move": "O by 2.89 Å", "move_over_0.5_Å": "8 O, 3 Zn, 3 In and 1 Ga", "bonds_broken": "9 In–O, 1 Ga–O and 6 Zn–O", "bonds_made": "9 In–O and 5 Zn–O"}, "saddle": {"its_unstable_mode_moves_most": "O", "moving_O's_metals": "In at 2.12 Å (5 O), In at 2.19 Å (6 O), Zn at 2.21 Å (5 O)", "atoms_within_3.5_Å_of_the_moving_O_xyz": "O 0.00 0.00 0.00; In 0.14 -1.60 1.38; In 1.00 1.49 1.25; Zn -0.89 -1.25 -1.59; In 2.00 0.27 -1.79; O 2.64 0.59 0.20; O -1.35 -2.43 0.00; O -1.09 2.64 0.38; O -1.82 0.34 -2.22; In -2.32 1.23 1.34; O 1.28 -0.16 2.66; In -1.08 2.28 -1.63; O 0.68 1.72 -2.64; O -1.32 -1.15 2.80; O 0.80 -0.96 -3.10", "imaginary_wavenumber_cm⁻¹": 119}, "end": {"metals_about_the_emptied_site": "In3"}, "end_over_the_start_eV": {"r²SCAN": -0.18, "HSE06": -0.39, "DD-PBE0": -0.42, "HISS": -0.73, "HSE06, relaxed": -0.39}, "barrier_eV": {"r²SCAN": 0.82, "HSE06": 0.7, "DD-PBE0": 0.68, "HISS": 0.53, "HSE06, relaxed": 0.71}, "barrier's_range_across_methods": {"eV": 0.29, "percent_of_their_mean": 42}, "zero-point_change_eV": 0.08, "other_saddles_that_slow_it": [{"over_r²SCAN's_highest_eV": {"r²SCAN": -0.3, "HSE06": -0.14, "DD-PBE0": -0.13, "HISS": 0.02}, "imaginary_wavenumber_cm⁻¹": 74, "zero-point_change_eV": 0.03, "prefactor_THz": {"100 °C": 0.31, "250 °C": 0.36, "400 °C": 0.39}}], "rates": {"100 °C": {"prefactor_THz": 0.078, "log10_of_the_rate_per_second": {"r²SCAN": -0.2, "HSE06": 1.5, "DD-PBE0": 1.7, "HISS": 3.5, "HSE06, relaxed": 1.3}, "range_in_decades": 3.7}, "250 °C": {"prefactor_THz": 0.12, "log10_of_the_rate_per_second": {"r²SCAN": 3.2, "HSE06": 4.3, "DD-PBE0": 4.5, "HISS": 5.8, "HSE06, relaxed": 4.2}, "range_in_decades": 2.6}, "400 °C": {"prefactor_THz": 0.14, "log10_of_the_rate_per_second": {"r²SCAN": 5.0, "HSE06": 5.9, "DD-PBE0": 6.0, "HISS": 7.0, "HSE06, relaxed": 5.8}, "range_in_decades": 2.0}}, "notes": ["Its rates count the other saddle given too, while the barrier and the prefactor beside them are those of r²SCAN's highest alone. A height over it is from single points at both saddles, as the search left them, with spin tested only at a narrow gap. Relaxed HSE06 takes HSE06's."]}]}, {"charge": "0", "start": {"vacant_O_site_in_the_perfect_film": {"its_metals_(and_how_many_O_each_has)": "Zn at 1.99 Å (4 O), Zn at 2.05 Å (4 O), In at 2.10 Å (5 O), In at 2.14 Å (6 O)", "Bader_charge_e": -1.27, "electron's_potential_energy_over_the_mean_at_O_eV": 0.13}, "trapped_electrons": {"of_the_highest_filled_level": "In with 5 O has 17% (and gains 0.51 e), In with 4 O has 15% (and gains 0.51 e)", "closest_of_those_metals": "In–In at 3.15 Å, against 3.99 in the perfect film"}}, "search": "13 relaxations at neighbouring places, 8 NEBs and 13 saddles", "ionising": "It can give electrons to the conduction band. In r²SCAN the lowest such way found has its top 0.12 eV over the start. That is only an upper bound, and has no rate, since the band lies well over its true edge at this k-point.", "hops": "None with a converged saddle and its electrons trapped all the way was found within about 3.5 eV, which doesn't show that there is none."}], "note_on_the_runs": "A run of rough relaxations has up to four, with the time of all and the steps of the longest.", "run_times": ["rough r²SCAN relaxations of a search, in our DFT code, 7 runs (167 atoms): 58 to 640 s each on 8 vCPUs (AMD EPYC).", "rough r²SCAN bands, with their saddles and descents, in our DFT code, 45 runs (167 atoms): 132 to 1,612 s each on 8 vCPUs (AMD EPYC, Intel Xeon).", "r²SCAN saddle search and single point, in our DFT code, 4 runs (167 atoms): 247 to 441 s each on 8 vCPUs (AMD EPYC).", "single points in HSE06, DD-PBE0, HISS, with the search for lower states, in our DFT code, 6 runs (167 atoms): 37 to 57 s each on one H200.", "HSE06 saddle search and single point, in our DFT code, 3 runs (167 atoms): 27 to 36 s each on one H200.", "r²SCAN relaxation and single point, in our DFT code, 3 runs (167 atoms): 244 to 356 s each on 8 vCPUs (AMD EPYC).", "HSE06 relaxation and single point, in our DFT code, 3 runs (167 atoms): 24 to 33 s each on one H200.", "the whole cell's rough r²SCAN force constants, by finite differences, in our DFT code, 4 runs (167 atoms): 173 to 219 s each on one H200.", "the whole cell's rough r²SCAN force constants, by finite differences, in our DFT code, 3 runs (167 atoms): 199 to 258 s each on one H100.", "single points in r²SCAN, HSE06, DD-PBE0, HISS, with the search for lower states, in our DFT code, 6 runs (167 atoms): 41 to 64 s each on one H100."]}